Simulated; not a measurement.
{"formula": "CaSn(PO4)2", "space_group": "C2/c", "property": "band gap", "method": {"name": "HSE06, without phonons or spin–orbit coupling, but for the values that name the coupling", "program": "dft"}, "notes": ["The change that spin–orbit coupling makes to the gap is from HSE06 made self-consistent with it.", "Coordinates of k are in the reciprocal axes of the conventional cell."], "structure": {"cell": {"a": 16.221, "b": 5.248, "c": 7.98, "beta": 117.56}, "sites": [["Ca", "4e", 0, 0.6743, 0.25], ["Sn", "4c", 0.25, 0.25, 0], ["P", "8f", 0.1362, 0.2365, 0.2499], ["O", "8f", 0.0437, 0.275, 0.0801], ["O", "8f", 0.1358, 0.0199, 0.8494], ["O", "8f", 0.1515, 0.4622, 0.3896], ["O", "8f", 0.2223, 0.2283, 0.2181]], "relaxed_in": "r²SCAN", "starting_structure": "a guess, made by putting other elements into another crystal's structure, and relaxing or resizing it with learned potentials"}, "values": {"band_gap_eV": 5.63, "gap_type": "indirect", "valence_top_at": "zone-boundary point k = (1, 0, 0)", "conduction_bottom_at": "Γ", "least_direct_gap_eV": 5.84, "least_direct_gap_at": "Γ", "band_gap_with_spin_orbit_eV": 5.63, "least_direct_gap_with_spin_orbit_eV": 5.84}, "ground_state": {"method": "r²SCAN", "program": "dft", "energy_above_hull_meV_per_atom": 1, "band_gap_eV": 4.48, "band_gap_with_spin_orbit_eV": 4.48, "magnetic_order": "none"}, "notes_on_the_results": {"on_the_method": {"known_error": "In our tests on crystals other than halides to which it gave 4 to 6 eV, HSE06 missed 14 measured band gaps by 0.4 eV on average, nearly always too narrow, and 28 edges of absorption by as much, either way."}}, "run_times": {"this_property": ["HSE06 single point with band energies (24 atoms, 30 k-points, bands at 4 k-points): 34 s on 16 vCPUs (AMD EPYC).", "HSE06 single point (24 atoms, 16 k-points): 13 s on 16 vCPUs (AMD EPYC).", "HSE06+SOC single point (24 atoms, 16 k-points): 2.0 min on 16 vCPUs (AMD EPYC).", "Together these used 45 vCPU-minutes."]}}